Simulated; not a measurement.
{"series": "Competing phases: perovskite BaTiO₃ with 4 M for Ba and 4 Ta for Ti in 8 formula units, with its cations in a quasi-random order, stress-free", "what_changes": "M", "about": "These values are gathered from the members' own records, and the series may have further members that aren't given here. A pair of members is compared in the methods that have both. The methods disagree on it if two put it in opposite orders, each by more than any stated margin, and it's otherwise too close to tell if one is within that margin. Signs are counted likewise. A percentage is null where the mean size is within the margin. Agreement between methods doesn't show that they're right.", "quantities": [{"quantity": "its energy over the compounds into which it could split, in meV per formula unit", "methods_and_checks": ["DFT in VASP at 0 K, in small ordered cells, from structures that the learned potential PET-MAD proposed. Each functional has its own relaxations, but for HSE06, which is on the r²SCAN+rVV10 structures. For such cells it has no check against measurements. A doped cell is one arrangement in one shape of cell, either of which can decide the sign of a change."], "members": [{"member": "K", "note": "As the cell repeats, its added K and Ta atoms form an endless network of sites under 4 Å apart.", "r²SCAN+rVV10": 69.2, "PBEsol": 57.3, "LDA": 71.0, "HSE06": 55.3}, {"member": "Na", "note": "As the cell repeats, its added Na and Ta atoms form an endless network of sites under 4 Å apart.", "r²SCAN+rVV10": 168.8, "PBEsol": 108.4, "LDA": 143.6, "HSE06": 109.2}], "agreement": {"margin": 1.5, "all methods": {"on_each_member's_sign": {"agree": 2, "disagree": 0}, "on_each_pair's_order": {"agree": 1, "disagree": 0}}, "PBEsol against r²SCAN+rVV10": {"on_each_member's_sign": {"agree": 2, "disagree": 0}, "on_each_pair's_order": {"agree": 1, "disagree": 0}, "mean_difference": -36.2, "mean_absolute_difference_as_percent_of_the_mean_size": 30.4, "mean_absolute_difference_in_changes_between_members_as_percent_of_their_mean_size": 48.7}, "LDA against r²SCAN+rVV10": {"on_each_member's_sign": {"agree": 2, "disagree": 0}, "on_each_pair's_order": {"agree": 1, "disagree": 0}, "mean_difference": -11.7, "mean_absolute_difference_as_percent_of_the_mean_size": 11.3, "mean_absolute_difference_in_changes_between_members_as_percent_of_their_mean_size": 27.1}, "HSE06 against r²SCAN+rVV10": {"on_each_member's_sign": {"agree": 2, "disagree": 0}, "on_each_pair's_order": {"agree": 1, "disagree": 0}, "mean_difference": -36.8, "mean_absolute_difference_as_percent_of_the_mean_size": 30.9, "mean_absolute_difference_in_changes_between_members_as_percent_of_their_mean_size": 45.9}}}]}